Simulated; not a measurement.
{"material": "R-3m RbSmSe₂(10-14) on F-43m Li₂AgSb(110)", "family": "junctions of semiconductors and insulators", "design": {"substrate": "Li2AgSb", "film": "RbSmSe2", "fit": 1}, "method": "One abrupt interface between two stoichiometric slabs in vacuum, at 0 K, with the film strained to the substrate. Indices are on the axes of each space group's standard setting. Each crystal was relaxed beforehand in r²SCAN+rVV10 in VASP. The learned potential PET-MAD ranked its faces and endings, and with D3 chose the arrangement, and but for magnetic metals and some other magnets set the film's thinning and inner displacements and each slab's far face, which DFT holds as they are. r²SCAN+rVV10 in our DFT code (PAW, 480 eV, dipole correction) relaxed up to 6 Å on each side of the interface, and the same atoms of each slab alone, for up to three pairs of endings. The values are those of the pair with the highest work of separation less the cost of its two cuts, which is the potential's less what the bare slabs gain in DFT. Band edges are those of the unstrained bulk crystals in HSE06, plus any spin–orbit shift from r²SCAN in VASP, lined up by the atoms' potentials in each slab's middle, and followed to the interface along any field there.", "check_against_measurements": {"summary": "The valence offsets were compared with published measurements on 103 pairs, whatever face was measured, and the conduction offsets on 40, many of them derived from measured gaps. They were 0.91 and 0.93 eV off (root mean square). Half of the valence offsets were within 0.38 eV, but 19 missed by over 1 eV, and the worst by 3.9 eV. Sorted afterwards, those with a face that is said to be made neutral by a partly filled plane, or with a warning of a field, did no better than predicting no change, and those with a gap of over 6 eV were about 1.2 eV off. The work and the dipole are unchecked. About a fifth of the library was added after this comparison: most of its magnets, ordered alloys and semimetals, every crystal of over 24 atoms, and those with Pr, Nd or a noble gas.", "properties": {"valence offset": {"bar": "missed, with a mean error in a change of 0.92 eV, against a bar of 0.35 and 1.76 for predicting no change", "least_change_taken_as_resolved": "0.95 eV"}, "conduction offset": {"bar": "missed, with a mean error in a change of 0.70 eV, against a bar of 0.35 and 1.42 for predicting no change", "least_change_taken_as_resolved": "0.95 eV"}}}, "known_limit": "Where our DFT code holds a lanthanide's 4f shell in the core, it uses pslibrary's PAW files with an added f projector. That projector was set by agreement with VASP, so a repeat in VASP isn't wholly independent. Our DFT code often warns that a k-mesh, which is shifted off Γ, lacks the crystal's symmetry. For 107 bulk crystals with that warning, the HSE06 gaps were within 0.1 eV of VASP's. Its effect on the slabs is untested.", "warnings": ["The 4f electrons of Sm are held in the core, as for a trivalent atom, by pslibrary's PAW files with an added f projector that was set by agreement with VASP.", "Nothing tests how far the two crystals would react in time, or whether this interface could be grown. Other faces, endings or oxygen contents can give very different values."], "caution": "Some of these results are doubtful; see the notes after them.", "substrate": {"formula": "Li2AgSb", "space_group": "F-43m", "lattice_lengths_A": [6.583, 6.583, 6.583], "face": "(110)", "cells_in_the_ending": 1, "outer_planes_before_relaxing": "Li₂AgSb, Li₂AgSb at 2.3 Å", "on_the_relaxed_bare_face": "each element's outermost atom lies at a depth of 0.0 Å for Li, 1.4 Å for Sb and 1.9 Å for Ag", "hse06_gap_eV": 0.67, "r2scan_rvv10_gap_without_spin_orbit_coupling_eV": 0.7, "spin_orbit_coupling_included": true, "bare_ionisation_energy_eV": 2.69, "bare_electron_affinity_eV": 2.02}, "film": {"formula": "RbSmSe2", "space_group": "R-3m", "lattice_lengths_A": [4.289, 4.289, 23.726], "face": "(10-14)", "cells_in_the_ending": 1, "outer_planes_before_relaxing": "RbSmSe, Se at 0.4 Å", "on_the_relaxed_bare_face": "each element's outermost atom lies at a depth of 0.0 Å for Rb, 0.0 Å for Se and 0.4 Å for Sm", "note": "The lattice lengths are the unstrained crystal's, and the bare levels the strained film's.", "hse06_gap_eV": 2.51, "r2scan_rvv10_gap_without_spin_orbit_coupling_eV": 2.19, "spin_orbit_coupling_included": true, "bare_ionisation_energy_eV": 4.92, "bare_electron_affinity_eV": 2.41}, "fit": "3 cells of RbSmSe₂(10-14) on 4 of Li₂AgSb(110), with [20-2-1] along [1-10], in 122.6 Å² and 232 atoms; the film is strained by +2.3% and −0.2% in the plane and −0.1% along its normal", "values": {"valence_offset_eV": -2.55, "conduction_offset_eV": -0.7, "work_of_separation_J_per_m2": 0.59, "shortest_distance_across_A": 2.47, "interface_dipole_eV": -0.32, "alignment": "a broken gap (type III), with the lower conduction edge in RbSmSe₂ and the higher valence edge in Li₂AgSb"}, "standard_errors": {"valence_offset_eV": 0.2, "conduction_offset_eV": 0.2, "interface_dipole_eV": 0.2}, "definitions": {"valence_offset_eV": "The film's valence edge less the substrate's.", "conduction_offset_eV": "The film's conduction edge less the substrate's.", "work_of_separation_J_per_m2": "The energy to part the interface into two relaxed slabs, with the film still strained.", "shortest_distance_across_A": "The shortest distance between an atom of the substrate and one of the film.", "interface_dipole_eV": "How far joining raises the film's levels against the substrate's, from where a common vacuum level puts them.", "standard_errors": "Rough allowances for tied endings, a field in a slab, charge in r²SCAN's bands or a semimetal's gap on the k-mesh. They aren't statistical, and leave out the method's own error."}, "search": ["the learned potential PET-MAD, with D3's dispersion, relaxed 32 placings, and has a work of separation of 0.65 J/m² for this one", "Li₂AgSb ends, before relaxing and in one cell of its face, in Li₂AgSb, Li₂AgSb at 2.3 Å", "RbSmSe₂ ends, before relaxing and in one cell of its face, in RbSmSe, Se at 0.4 Å", "the potential has no spin, and was given Y in place of Sm"], "other_endings": [], "bonding": "shortest distance across 2.47 Å (Se–Li, the film's atom first); contacts within 1.17 times their covalent radii and 0.7 Å of both atoms' shortest: Se–Li 4.1 per nm² at 2.47–2.77 Å, Sm–Li 0.8 per nm² at 3.10 Å, Sm–Sb 1.6 per nm² at 3.22–3.40 Å, Rb–Sb 1.6 per nm² at 3.51–3.61 Å, Rb–Li 1.6 per nm² at 3.54–3.96 Å, Rb–Ag 0.8 per nm² at 4.05 Å", "structure": {"cell_A": [[9.31, 0.0, 0.0], [0.0, 13.166, 0.0], [0.0, 0.0, 53.76]], "symbols": "Li Li Ag Sb Li Li Ag Sb Li Li Ag Sb Li Li Ag Sb Li Li Ag Sb Li Li Ag Sb Li Li Ag Sb Li Li Ag Sb Li Li Ag Sb Li Li Ag Sb Li Li Ag Sb Li Li Ag Sb Li Li Ag Sb Li Li Ag Sb Li Li Ag Sb Li Li Ag Sb Li Li Ag Sb Li Li Ag Sb Li Li Ag Sb Li Li Ag Sb Li Li Ag Sb Li Li Ag Sb Li Li Ag Sb Li Li Ag Sb Li Li Ag Sb Li Li Ag Sb Li Li Ag Sb Li Li Ag Sb Li Li Ag Sb Li Li Ag Sb Li Li Ag Sb Li Li Ag Sb Li Li Ag Sb Li Li Ag Sb Li Li Ag Sb Li Li Ag Sb Li Li Ag Sb Li Li Ag Sb Li Li Ag Sb Li Li Ag Sb Se Rb Sm Se Se Rb Sm Se Se Rb Sm Se Se Rb Sm Se Se Rb Sm Se Se Rb Sm Se Se Rb Sm Se Se Rb Sm Se Se Rb Sm Se Se Rb Sm Se Se Rb Sm Se Se Rb Sm Se Se Rb Sm Se Se Rb Sm Se Se Rb Sm Se Se Rb Sm Se Se Rb Sm Se Se Rb Sm Se", "substrate_atoms": 160, "positions_from_the_learned_potential_A": [[2.33, 3.53, 6.98], [0.0, 1.51, 7.21], [2.33, 12.94, 7.31], [0.0, 4.94, 6.88], [0.0, 13.04, 9.33], [2.33, 4.83, 9.47], [9.31, 3.37, 9.31], [2.33, 1.7, 9.3], [2.33, 3.29, 11.67], [0.0, 1.65, 11.67], [2.33, 0.0, 11.67], [0.0, 4.94, 11.67], [0.0, 6.58, 13.99], [2.33, 4.94, 13.99], [0.0, 3.29, 13.99], [2.33, 1.65, 13.99], [2.33, 3.29, 16.32], [0.0, 1.65, 16.32], [2.33, 0.0, 16.32], [0.0, 4.94, 16.32], [0.0, 0.0, 18.65], [2.33, 4.94, 18.65], [0.0, 3.29, 18.65], [2.33, 1.65, 18.65], [2.33, 3.29, 20.98], [0.0, 1.65, 20.98], [2.33, 0.0, 20.98], [0.0, 4.94, 20.98], [0.0, 0.0, 23.3], [2.33, 4.94, 23.3], [0.0, 3.29, 23.3], [2.33, 1.65, 23.3], [2.42, 3.12, 25.64], [9.26, 1.58, 25.52], [2.28, 13.16, 25.65], [0.03, 4.94, 25.65], [0.02, 0.02, 27.89], [2.26, 5.03, 27.59], [0.1, 3.08, 27.73], [2.38, 1.56, 28.02], [2.33, 10.11, 6.98], [0.0, 8.09, 7.21], [2.33, 6.36, 7.31], [0.0, 11.52, 6.88], [0.0, 6.46, 9.33], [2.33, 11.41, 9.47], [9.31, 9.95, 9.31], [2.33, 8.28, 9.3], [2.33, 9.87, 11.67], [0.0, 8.23, 11.67], [2.33, 6.58, 11.67], [0.0, 11.52, 11.67], [0.0, 13.17, 13.99], [2.33, 11.52, 13.99], [0.0, 9.87, 13.99], [2.33, 8.23, 13.99], [2.33, 9.87, 16.32], [0.0, 8.23, 16.32], [2.33, 6.58, 16.32], [0.0, 11.52, 16.32], [0.0, 6.58, 18.65], [2.33, 11.52, 18.65], [0.0, 9.87, 18.65], [2.33, 8.23, 18.65], [2.33, 9.87, 20.98], [0.0, 8.23, 20.98], [2.33, 6.58, 20.98], [0.0, 11.52, 20.98], [0.0, 6.58, 23.3], [2.33, 11.52, 23.3], [0.0, 9.87, 23.3], [2.33, 8.23, 23.3], [2.31, 9.9, 25.7], [9.3, 7.98, 25.79], [2.33, 6.63, 25.53], [9.3, 11.55, 25.6], [0.11, 7.2, 29.03], [2.96, 11.76, 28.13], [9.29, 9.76, 27.7], [2.33, 8.26, 27.96], [6.98, 3.53, 6.98], [4.66, 1.51, 7.21], [6.98, 12.94, 7.31], [4.66, 4.94, 6.88], [4.66, 13.04, 9.33], [6.98, 4.83, 9.47], [4.65, 3.37, 9.31], [6.98, 1.7, 9.3], [6.98, 3.29, 11.67], [4.65, 1.65, 11.67], [6.98, 0.0, 11.67], [4.65, 4.94, 11.67], [4.65, 6.58, 13.99], [6.98, 4.94, 13.99], [4.65, 3.29, 13.99], [6.98, 1.65, 13.99], [6.98, 3.29, 16.32], [4.65, 1.65, 16.32], [6.98, 0.0, 16.32], [4.65, 4.94, 16.32], [4.65, 0.0, 18.65], [6.98, 4.94, 18.65], [4.65, 3.29, 18.65], [6.98, 1.65, 18.65], [6.98, 3.29, 20.98], [4.65, 1.65, 20.98], [6.98, 0.0, 20.98], [4.65, 4.94, 20.98], [4.65, 0.0, 23.3], [6.98, 4.94, 23.3], [4.65, 3.29, 23.3], [6.98, 1.65, 23.3], [6.86, 3.17, 25.56], [4.66, 1.22, 26.05], [7.0, 13.16, 25.59], [4.64, 5.01, 25.67], [4.82, 1.04, 29.3], [7.09, 4.98, 27.53], [4.65, 3.26, 27.78], [7.02, 1.68, 27.9], [6.98, 10.11, 6.98], [4.66, 8.09, 7.21], [6.98, 6.36, 7.31], [4.66, 11.52, 6.88], [4.66, 6.46, 9.33], [6.98, 11.41, 9.47], [4.65, 9.95, 9.31], [6.98, 8.28, 9.3], [6.98, 9.87, 11.67], [4.65, 8.23, 11.67], [6.98, 6.58, 11.67], [4.65, 11.52, 11.67], [4.65, 13.17, 13.99], [6.98, 11.52, 13.99], [4.65, 9.87, 13.99], [6.98, 8.23, 13.99], [6.98, 9.87, 16.32], [4.65, 8.23, 16.32], [6.98, 6.58, 16.32], [4.65, 11.52, 16.32], [4.65, 6.58, 18.65], [6.98, 11.52, 18.65], [4.65, 9.87, 18.65], [6.98, 8.23, 18.65], [6.98, 9.87, 20.98], [4.65, 8.23, 20.98], [6.98, 6.58, 20.98], [4.65, 11.52, 20.98], [4.65, 6.58, 23.3], [6.98, 11.52, 23.3], [4.65, 9.87, 23.3], [6.98, 8.23, 23.3], [7.01, 9.87, 25.77], [4.69, 8.07, 25.7], [7.0, 6.59, 25.5], [4.66, 11.51, 25.64], [4.66, 6.97, 28.72], [6.21, 11.97, 28.04], [4.75, 9.64, 27.8], [7.07, 8.05, 27.93], [0.45, 9.32, 46.88], [6.94, 11.51, 46.87], [2.21, 11.51, 46.42], [4.2, 0.54, 46.45], [2.3, 11.52, 43.69], [8.86, 0.54, 43.61], [4.28, 0.54, 43.59], [6.19, 11.51, 43.38], [4.19, 9.35, 40.69], [1.48, 11.48, 40.5], [6.14, 11.48, 40.49], [8.08, 0.44, 40.3], [6.16, 11.55, 37.55], [3.45, 0.51, 37.35], [8.1, 0.51, 37.35], [0.74, 11.41, 37.15], [8.05, 9.28, 34.46], [5.33, 11.46, 34.16], [0.71, 11.42, 34.23], [2.61, 0.45, 34.03], [0.72, 11.44, 31.23], [7.4, 0.53, 31.26], [2.46, 0.61, 31.2], [4.5, 11.68, 30.27], [0.45, 4.93, 46.88], [6.94, 7.12, 46.87], [2.21, 7.12, 46.42], [4.2, 9.32, 46.45], [2.3, 7.13, 43.69], [8.86, 9.32, 43.61], [4.28, 9.32, 43.59], [6.19, 7.12, 43.38], [4.19, 4.97, 40.69], [1.48, 7.09, 40.5], [6.14, 7.09, 40.49], [8.08, 9.22, 40.3], [6.16, 7.16, 37.55], [3.45, 9.28, 37.35], [8.1, 9.29, 37.35], [0.74, 7.02, 37.15], [8.04, 4.88, 34.47], [5.35, 7.08, 34.33], [0.65, 7.09, 34.31], [2.63, 9.27, 33.92], [0.63, 6.97, 31.44], [7.19, 9.35, 31.15], [2.56, 9.09, 31.01], [4.48, 6.95, 31.16], [0.45, 0.54, 46.88], [6.94, 2.74, 46.87], [2.21, 2.73, 46.42], [4.2, 4.93, 46.45], [2.3, 2.74, 43.69], [8.86, 4.93, 43.61], [4.28, 4.93, 43.59], [6.19, 2.73, 43.38], [4.19, 0.58, 40.69], [1.48, 2.7, 40.5], [6.14, 2.71, 40.49], [8.08, 4.83, 40.3], [6.16, 2.77, 37.55], [3.45, 4.89, 37.35], [8.1, 4.9, 37.35], [0.74, 2.63, 37.15], [8.05, 0.45, 34.48], [5.36, 2.67, 34.34], [0.64, 2.66, 34.32], [2.6, 4.87, 34.2], [0.63, 2.77, 31.47], [7.24, 4.78, 31.02], [2.65, 4.81, 31.48], [4.49, 2.7, 31.14]], "relaxed_positions_A": [[2.33, 3.53, 6.98], [0.0, 1.51, 7.21], [2.33, 12.94, 7.31], [0.0, 4.94, 6.88], [0.0, 13.04, 9.33], [2.33, 4.83, 9.47], [9.31, 3.37, 9.31], [2.33, 1.7, 9.3], [2.33, 3.29, 11.67], [0.0, 1.65, 11.67], [2.33, 0.0, 11.67], [0.0, 4.94, 11.67], [0.0, 6.58, 13.99], [2.33, 4.94, 13.99], [0.0, 3.29, 13.99], [2.33, 1.65, 13.99], [2.33, 3.29, 16.32], [0.0, 1.65, 16.32], [2.33, 0.0, 16.32], [0.0, 4.94, 16.32], [0.0, 0.0, 18.65], [2.33, 4.94, 18.65], [0.0, 3.29, 18.65], [2.33, 1.65, 18.65], [2.33, 3.29, 20.98], [0.0, 1.65, 20.98], [2.33, 0.0, 20.98], [0.0, 4.94, 20.98], [0.0, 0.0, 23.3], [2.33, 4.94, 23.3], [0.0, 3.29, 23.3], [2.33, 1.65, 23.3], [2.43, 3.12, 25.63], [9.27, 1.6, 25.51], [2.29, 13.16, 25.63], [0.03, 4.93, 25.67], [0.03, 0.07, 27.93], [2.28, 5.02, 27.6], [0.08, 3.1, 27.76], [2.38, 1.6, 28.04], [2.33, 10.11, 6.98], [0.0, 8.09, 7.21], [2.33, 6.36, 7.31], [0.0, 11.52, 6.88], [0.0, 6.46, 9.33], [2.33, 11.41, 9.47], [9.31, 9.95, 9.31], [2.33, 8.28, 9.3], [2.33, 9.87, 11.67], [0.0, 8.23, 11.67], [2.33, 6.58, 11.67], [0.0, 11.52, 11.67], [0.0, 13.17, 13.99], [2.33, 11.52, 13.99], [0.0, 9.87, 13.99], [2.33, 8.23, 13.99], [2.33, 9.87, 16.32], [0.0, 8.23, 16.32], [2.33, 6.58, 16.32], [0.0, 11.52, 16.32], [0.0, 6.58, 18.65], [2.33, 11.52, 18.65], [0.0, 9.87, 18.65], [2.33, 8.23, 18.65], [2.33, 9.87, 20.98], [0.0, 8.23, 20.98], [2.33, 6.58, 20.98], [0.0, 11.52, 20.98], [0.0, 6.58, 23.3], [2.33, 11.52, 23.3], [0.0, 9.87, 23.3], [2.33, 8.23, 23.3], [2.31, 9.88, 25.68], [9.3, 7.99, 25.79], [2.33, 6.61, 25.51], [9.31, 11.54, 25.66], [0.11, 7.19, 29.05], [2.92, 11.77, 28.1], [9.3, 9.77, 27.78], [2.34, 8.24, 27.94], [6.98, 3.53, 6.98], [4.66, 1.51, 7.21], [6.98, 12.94, 7.31], [4.66, 4.94, 6.88], [4.66, 13.04, 9.33], [6.98, 4.83, 9.47], [4.65, 3.37, 9.31], [6.98, 1.7, 9.3], [6.98, 3.29, 11.67], [4.65, 1.65, 11.67], [6.98, 0.0, 11.67], [4.65, 4.94, 11.67], [4.65, 6.58, 13.99], [6.98, 4.94, 13.99], [4.65, 3.29, 13.99], [6.98, 1.65, 13.99], [6.98, 3.29, 16.32], [4.65, 1.65, 16.32], [6.98, 0.0, 16.32], [4.65, 4.94, 16.32], [4.65, 0.0, 18.65], [6.98, 4.94, 18.65], [4.65, 3.29, 18.65], [6.98, 1.65, 18.65], [6.98, 3.29, 20.98], [4.65, 1.65, 20.98], [6.98, 0.0, 20.98], [4.65, 4.94, 20.98], [4.65, 0.0, 23.3], [6.98, 4.94, 23.3], [4.65, 3.29, 23.3], [6.98, 1.65, 23.3], [6.87, 3.18, 25.57], [4.67, 1.2, 26.07], [7.02, 13.15, 25.57], [4.65, 5.02, 25.69], [4.81, 1.02, 29.32], [7.09, 5.01, 27.58], [4.67, 3.26, 27.77], [7.03, 1.67, 27.93], [6.98, 10.11, 6.98], [4.66, 8.09, 7.21], [6.98, 6.36, 7.31], [4.66, 11.52, 6.88], [4.66, 6.46, 9.33], [6.98, 11.41, 9.47], [4.65, 9.95, 9.31], [6.98, 8.28, 9.3], [6.98, 9.87, 11.67], [4.65, 8.23, 11.67], [6.98, 6.58, 11.67], [4.65, 11.52, 11.67], [4.65, 13.17, 13.99], [6.98, 11.52, 13.99], [4.65, 9.87, 13.99], [6.98, 8.23, 13.99], [6.98, 9.87, 16.32], [4.65, 8.23, 16.32], [6.98, 6.58, 16.32], [4.65, 11.52, 16.32], [4.65, 6.58, 18.65], [6.98, 11.52, 18.65], [4.65, 9.87, 18.65], [6.98, 8.23, 18.65], [6.98, 9.87, 20.98], [4.65, 8.23, 20.98], [6.98, 6.58, 20.98], [4.65, 11.52, 20.98], [4.65, 6.58, 23.3], [6.98, 11.52, 23.3], [4.65, 9.87, 23.3], [6.98, 8.23, 23.3], [7.03, 9.86, 25.75], [4.7, 8.07, 25.68], [7.01, 6.57, 25.48], [4.66, 11.51, 25.67], [4.69, 6.97, 28.78], [6.31, 11.93, 28.03], [4.77, 9.63, 27.83], [7.08, 8.05, 27.91], [0.36, 9.31, 47.03], [6.86, 11.51, 47.02], [2.13, 11.5, 46.58], [4.12, 0.54, 46.6], [2.22, 11.51, 43.84], [8.77, 0.53, 43.76], [4.2, 0.54, 43.74], [6.1, 11.5, 43.53], [4.11, 9.35, 40.85], [1.4, 11.47, 40.65], [6.05, 11.48, 40.65], [8.0, 0.43, 40.45], [6.07, 11.54, 37.7], [3.36, 0.5, 37.5], [8.02, 0.5, 37.5], [0.66, 11.4, 37.3], [7.97, 9.27, 34.56], [5.3, 11.46, 34.24], [0.66, 11.41, 34.32], [2.61, 0.45, 34.17], [0.64, 11.43, 31.33], [7.37, 0.52, 31.33], [2.45, 0.57, 31.28], [4.47, 11.62, 30.31], [0.36, 4.92, 47.03], [6.86, 7.12, 47.02], [2.13, 7.12, 46.58], [4.12, 9.31, 46.6], [2.22, 7.12, 43.84], [8.77, 9.31, 43.76], [4.2, 9.32, 43.74], [6.1, 7.12, 43.53], [4.11, 4.96, 40.85], [1.4, 7.08, 40.65], [6.05, 7.09, 40.65], [8.0, 9.21, 40.45], [6.07, 7.15, 37.7], [3.36, 9.28, 37.5], [8.02, 9.28, 37.5], [0.66, 7.02, 37.3], [7.97, 4.87, 34.57], [5.32, 7.06, 34.43], [0.62, 7.09, 34.38], [2.64, 9.25, 34.03], [0.59, 6.98, 31.48], [7.19, 9.3, 31.19], [2.59, 9.14, 31.03], [4.54, 6.98, 31.24], [0.36, 0.53, 47.03], [6.86, 2.73, 47.02], [2.13, 2.73, 46.58], [4.12, 4.92, 46.6], [2.22, 2.73, 43.84], [8.77, 4.92, 43.76], [4.2, 4.93, 43.74], [6.1, 2.73, 43.53], [4.11, 0.57, 40.85], [1.4, 2.69, 40.65], [6.05, 2.7, 40.65], [8.0, 4.82, 40.45], [6.07, 2.76, 37.7], [3.36, 4.89, 37.5], [8.02, 4.89, 37.5], [0.66, 2.63, 37.3], [7.98, 0.45, 34.59], [5.32, 2.66, 34.45], [0.6, 2.66, 34.41], [2.62, 4.87, 34.29], [0.59, 2.75, 31.53], [7.23, 4.78, 31.1], [2.67, 4.8, 31.5], [4.54, 2.63, 31.25]], "largest_force_eV_per_A": 0.051}, "notes_on_the_results": {"warnings": ["In r²SCAN's narrower gaps the two crystals' bands overlap, so charge that passes between them may make the offsets too small.", "The joined cell has rearranged, moving an atom of Li in Li₂AgSb by 1.7 Å, and another search could end elsewhere.", "Alone, the slab of Li₂AgSb has rearranged, moving an atom of Li by 2.0 Å, much as in the joined cell. Its bare levels are that slab's, and the work is measured against it."]}, "run_times": ["structure search with the learned potential PET-MAD and D3 (232 atoms): 417 s on 16 vCPUs (AMD EPYC).", "r²SCAN+rVV10 potentials and edges of a bulk crystal in our DFT code, 2 runs (4 atoms): 5 to 6 s each on 16 vCPUs (AMD EPYC).", "HSE06 band edges of a bulk crystal in our DFT code (4 atoms): 9 s on 16 vCPUs (AMD EPYC).", "HSE06 band edges of a bulk crystal in our DFT code (4 atoms): 21 s on 16 vCPUs (AMD EPYC).", "r²SCAN+rVV10 relaxation of a slab in our DFT code, 3 runs (72 to 232 atoms): 288 to 1,553 s each on 16 vCPUs (Intel Xeon).", "r²SCAN+rVV10 single point of a slab in our DFT code, 3 runs (72 to 232 atoms): 66 to 546 s each on 16 vCPUs (AMD EPYC, Intel Xeon)."]}